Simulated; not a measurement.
{"series": "Adsorption of compounds of Ru on bare monoclinic HfO₂(-111)", "what_changes": "the ligands", "about": "These values are gathered from the members' own records, and the series may have further members that aren't given here. A pair of members is compared in the methods that have both. The methods disagree on it if two put it in opposite orders, each by more than any stated margin, and it's otherwise too close to tell if one is within that margin. Signs are counted likewise. A percentage is null where the mean size is within the margin. Agreement between methods doesn't show that they're right.", "quantities": [{"quantity": "adsorption energy, in eV", "methods_and_checks": ["Plane-wave PAW DFT, with one adsorbate in a periodic slab's cell. A learned potential proposed the poses, r²SCAN+rVV10 relaxed the best, and the other functionals took its lowest structure, which they relaxed again on metals and left as it was elsewhere, so another form may be lower in them. Each value is for the lowest structure found in which the adsorbate stays whole, counted from the clean slab and the free adsorbate, and is negative for binding. A member that reacted in every start, or in effect in its lowest structure, is missing. Reactions weren't searched for and no barrier was calculated, so a member with no remark on a lower product may be only metastable too. Members can also differ in their cell, as each one's coverage shows, and unlike surfaces in their slab's thickness and in how fully they're ended."], "members": [{"member": "RuO4", "note": "0.8 per nm²; O bonded to the surface's Hf at 2.31 Å; its class is unchecked against measurements; its own record has a doubt", "r²SCAN+rVV10": -1.41, "rev-vdW-DF2": -1.04, "RPBE-D3": -0.59, "HSE06-D3": -1.08}, {"member": "RuCp2", "note": "0.8 per nm²; C partly bonded to the surface's Hf at 3.06 Å; its class is unchecked against measurements", "r²SCAN+rVV10": -0.94, "rev-vdW-DF2": -0.72, "RPBE-D3": -0.76, "HSE06-D3": -1.04, "ωB97M-V": -1.02}, {"member": "Ru(EtCp)2", "note": "0.8 per nm²; C bonded to the surface's Hf at 2.91 Å; its class is unchecked against measurements", "r²SCAN+rVV10": -1.26, "rev-vdW-DF2": -0.95, "RPBE-D3": -1.0, "HSE06-D3": -1.42, "ωB97M-V": -1.35}], "agreement": {"margin": 0.05, "all methods": {"on_each_member's_sign": {"agree": 3, "disagree": 0}, "on_each_pair's_order": {"agree": 1, "disagree": 2}}, "rev-vdW-DF2 against r²SCAN+rVV10": {"on_each_member's_sign": {"agree": 3, "disagree": 0}, "on_each_pair's_order": {"agree": 3, "disagree": 0}, "mean_difference": 0.3, "mean_absolute_difference_as_percent_of_the_mean_size": 24.9, "mean_absolute_difference_in_changes_between_members_as_percent_of_their_mean_size": 31.9}, "RPBE-D3 against r²SCAN+rVV10": {"on_each_member's_sign": {"agree": 3, "disagree": 0}, "on_each_pair's_order": {"agree": 1, "disagree": 2}, "mean_difference": 0.42, "mean_absolute_difference_as_percent_of_the_mean_size": 34.9, "mean_absolute_difference_in_changes_between_members_as_percent_of_their_mean_size": 136.2}, "HSE06-D3 against r²SCAN+rVV10": {"on_each_member's_sign": {"agree": 3, "disagree": 0}, "on_each_pair's_order": {"agree": 1, "disagree": 1, "too_close_to_tell": 1}, "mean_difference": 0.0233, "mean_absolute_difference_as_percent_of_the_mean_size": 16.3, "mean_absolute_difference_in_changes_between_members_as_percent_of_their_mean_size": 104.3}, "ωB97M-V against r²SCAN+rVV10": {"on_each_member's_sign": {"agree": 2, "disagree": 0}, "on_each_pair's_order": {"agree": 1, "disagree": 0}, "mean_difference": -0.085, "mean_absolute_difference_as_percent_of_the_mean_size": 7.7, "mean_absolute_difference_in_changes_between_members_as_percent_of_their_mean_size": 3.1}}}]}